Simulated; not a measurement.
{"film": "amorphous In–Ga oxide (In:Ga = 2:1)", "defect": "one added Cl", "series": "Added Cl atoms in amorphous In–Ga oxide (In:Ga = 2:1), from site to site", "method": "Plane-wave PAW DFT in our DFT code, at the one k-point (¼, ¼, ¼) and at the film's own fixed lattice. r²SCAN found the structures, with the middle of a smooth cutoff at 330 eV in the searches and then at 540 eV. HSE06, DD-PBE0 and HISS are single points at those structures, at 510 eV. DD-PBE0 has 1/ε∞ = 0.259 of exact exchange, by the film's calculated ε∞, and HISS is a double range-separated hybrid. An even number of electrons was relaxed without spin, and then tested for a lower magnetic state in r²SCAN, but not in the hybrids. \"HSE06, relaxed\" is no single point, but has each structure converged again in HSE06. At each charge DFT relaxed starting structures about the site. Where a first round of those gave a form of the wanted sort, with an even number of electrons, a learned potential proposed more. The lowest form of that sort was taken, which needn't be the lowest in the cell. Where hops were searched, it then settled, step by step, into any lower minimum that it reaches with its charge kept, either over less than 0.2 eV or, if that minimum is no hop away, by a way no higher than its lowest hop. The film wasn't annealed about it. Only the ion Cl⁻ was searched, between the film's atoms or in the place of an O that it pushes out. The first starts lay within about 3.5 Å of the chosen O, and were followed wherever they relaxed to. A hop moves the defect by over 1.5 Å, or changes which anions are bonded to each other. It keeps its charge all the way, and in r²SCAN has a barrier back of at least 0.15 eV. Ways on which the charge leaves for a band weren't aimed at, and don't count. A move of under 2.5 Å counts only if the ion both loses a metal and gains one. Changing places with an O was hardly searched. A hop may only cross the void that it's in, and leaving that can take several times as much, so the lowest doesn't show how mobile it is. A hop's barrier is r²SCAN's highest saddle over the start, with no zero-point energy or correction for images. Where it has several, those within 0.1 eV of that one were tested too, and some lower ones, as where its prefactor is large. Its rate adds the waiting time over any of them that lengthens the wait by a quarter or more in some method. An untested one may still be the slowest. A rate is along that one way, and counts no time in any minimum but the start. A hop's end may fall further. A single hop may be undone, so these aren't the activation energies of diffusion. Climbing-image nudged elastic bands (NEBs) ran towards the likeliest neighbouring minima. A saddle was sought at each hump, and any that converged was relaxed down both sides, until saddles, or NEBs with no hump, joined the two ends, or a few rounds had run. The lowest hops found are given, with each sort of end in turn. Rates are from harmonic transition-state theory with quantum modes and no thermal expansion, times Skodje and Truhlar's tunnelling factor for a parabolic barrier. A prefactor is one saddle's rate divided by exp(−barrier/kT), so it includes the zero-point energy, which the barrier leaves out. Every method's rate has r²SCAN's prefactor, in which any other mode within 15 cm⁻¹ of zero counts as 15. The modes are the whole cell's, at the lower cutoff. Structures and charges are r²SCAN's. A way that was still unjoined after a few rounds of NEBs was dropped, unless those put it under every joined hop, in which case more were run. In, Ga and Zn count as bonded to O, F or N within 2.65, 2.35 and 2.5 Å, and to Cl within 0.35 more. Two anions are bonded within 2.1 Å, or 2.3 with Cl. A metal's count of O leaves out an added O₂. Its bond to O is broken or made if it passes that length by 0.15 Å on both sides.", "film's_making": "The film is modelled by 8 cubic, periodic and stoichiometric cells of 180 atoms, with no surface and no hydrogen of their own. A learned potential cooled each from a melt, at 10 K/ps from 1,900 to 700 K, at no pressure. r²SCAN relaxed the cells to zero pressure, though a cube keeps a shear stress of about 1 GPa, and aged them: it put a vacancy (neutral, and +2) or a proton at each O, or a hydride beside each metal atom, relaxed, undid that and relaxed again, and kept any form that was over 0.04 eV lower with no O–O or metal–metal bond. A wider search can still find lower ones. A sputtered or ALD film isn't made so, and its structure may differ.", "known_errors": "At 14 sites of seven such defects in two compositions, r²SCAN's search was repeated with about twice the starts and paths. Two, of F and Cl in an O's place, found lower starts and hadn't ended. Of the others' 14 lowest barriers, eight stayed within 0.05 eV, and six fell, by 3 to 23%, so a lower hop is often missed. Converged again in cells four times as large, in r²SCAN at the lower cutoff, 13 barriers moved by 0.06 eV (root mean square; 4% of their mean), and one of them by about 20%. Another, which moves 26 atoms, didn't converge there. At the same structures, 94 r²SCAN barriers, none of them O₂'s, differed in VASP by 0.05 eV (root mean square; 4% of their mean), and the oxide ion's by 9%. Against the RPA at the same structures, 131 barriers of F, Cl, N₂ and the oxide ion differed by 8% in r²SCAN, 4% in HSE06, 5% in DD-PBE0 and 14% in HISS (root mean squares, over their mean of 1.3 eV). These defects' prefactors weren't tested, and nor was the harmonic approximation.", "lab_check": "We know of no measured barrier or rate that is surely this defect's, so these values are unchecked.", "cell": {"atoms": "In48 Ga24 O108", "side_Å": 13.19, "film's_density_g/cm³": 6.44}, "site": "cell 4, site 80, an O that was chosen at random, apart from its cell's others", "charges": [{"charge": "−1", "start": {"it_is": "a chloride ion", "its_anions": [{"atom": "Cl", "its_metals_(and_how_many_O_each_has)": "Ga at 2.51 Å (4 O), In at 2.53 Å (4 O)", "Bader_charge_e": -0.66}]}, "search": "45 relaxations at neighbouring places, 64 NEBs and 40 saddles, some of which may be the same", "hops": [{"hop": "Cl changes places with an O", "its_move_Å": 2.65, "its_metals": {"kept": "Ga", "lost": "In", "gained": "In2"}, "saddles_on_the_way": 2, "film's_change": {"furthest_move": "O by 2.73 Å", "move_over_0.5_Å": "4 O, 1 Cl, 2 In and 1 Ga", "bonds_broken": "8 In–O and 1 Ga–O", "bonds_made": "9 In–O and 3 Ga–O"}, "saddle": {"its_unstable_mode_moves_most": "O", "its_anions": [{"atom": "Cl", "its_metals_(and_how_many_O_each_has)": "In at 2.42 Å (3 O), Ga at 2.44 Å (4 O)", "Bader_charge_e": -0.63}], "moving_O's_metals": "Ga at 1.86 Å (4 O), In at 2.04 Å (6 O)", "atoms_within_3.5_Å_of_the_moving_O_xyz": "O 0.00 0.00 0.00; Ga 0.88 1.60 -0.33; In -1.32 -1.55 0.17; O 1.29 1.75 1.45; O -0.53 2.01 -1.65; In 0.97 -0.11 2.51; In -0.86 0.23 -2.65; O -2.53 -0.33 -1.17; O 0.25 -2.74 -0.65; Cl 2.74 0.17 -0.98; O -0.72 -1.74 2.23; In 2.13 -2.08 -0.35; O 2.05 -1.71 1.66", "imaginary_wavenumber_cm⁻¹": 170}, "end": {"it_is": "a chloride ion", "its_anions": [{"atom": "Cl", "its_metals_(and_how_many_O_each_has)": "Ga at 2.51 Å (4 O), In at 2.58 Å (5 O), In at 2.71 Å (5 O)", "Bader_charge_e": -0.65}]}, "end_over_the_start_eV": {"r²SCAN": 0.56, "HSE06": 0.68, "DD-PBE0": 0.69, "HISS": 0.87}, "barrier_eV": {"r²SCAN": 1.31, "HSE06": 1.41, "DD-PBE0": 1.42, "HISS": 1.54, "HSE06, relaxed": 1.35}, "barrier's_range_across_methods": {"eV": 0.23, "percent_of_their_mean": 17}, "zero-point_change_eV": -0.04, "other_saddles_that_slow_it": [{"over_r²SCAN's_highest_eV": {"r²SCAN": -0.07, "HSE06": 0.0, "DD-PBE0": 0.0, "HISS": 0.07}, "imaginary_wavenumber_cm⁻¹": 75, "zero-point_change_eV": -0.06, "prefactor_THz": {"100 °C": 240.0, "250 °C": 190.0, "400 °C": 180.0}}], "rates": {"100 °C": {"prefactor_THz": 1400.0, "log10_of_the_rate_per_second": {"r²SCAN": -2.8, "HSE06": -4.7, "DD-PBE0": -4.9, "HISS": -7.4, "HSE06, relaxed": -3.9}, "range_in_decades": 4.6}, "250 °C": {"prefactor_THz": 1300.0, "log10_of_the_rate_per_second": {"r²SCAN": 2.1, "HSE06": 0.7, "DD-PBE0": 0.5, "HISS": -1.3, "HSE06, relaxed": 1.2}, "range_in_decades": 3.3}, "400 °C": {"prefactor_THz": 1300.0, "log10_of_the_rate_per_second": {"r²SCAN": 4.8, "HSE06": 3.6, "DD-PBE0": 3.5, "HISS": 2.2, "HSE06, relaxed": 4.1}, "range_in_decades": 2.6}}, "notes": ["At the end, relaxing in HSE06 led to another structure, with a move of 0.9 Å, so that has no value.", "Its prefactor is unusually large, as the modes are much softer at the saddle. The harmonic rate may be too high.", "Its rates count the other saddle given too, while the barrier and the prefactor beside them are those of r²SCAN's highest alone. A height over it is from single points at both saddles, as the search left them, with spin tested only at a narrow gap. Relaxed HSE06 takes HSE06's."]}, {"hop": "Cl moves to another place", "its_move_Å": 2.15, "its_metals": {"kept": "In", "lost": "Ga", "gained": "In2"}, "saddles_on_the_way": 4, "at_the_highest": "a rearrangement on the way", "film's_change": {"furthest_move": "O by 2.64 Å", "move_over_0.5_Å": "6 O, 3 In, 1 Cl and 1 Ga", "bonds_broken": "8 In–O and 2 Ga–O", "bonds_made": "10 In–O and 3 Ga–O"}, "saddle": {"its_unstable_mode_moves_most": "O", "its_anions": [{"atom": "Cl", "its_metals_(and_how_many_O_each_has)": "In at 2.42 Å (5 O), Ga at 2.49 Å (4 O), In at 2.80 Å (5 O)", "Bader_charge_e": -0.62}], "moving_O's_metals": "In at 2.01 Å (6 O), In at 2.04 Å (5 O)", "atoms_within_3.5_Å_of_the_moving_O_xyz": "O 0.00 0.00 0.00; In -1.39 -0.24 1.44; In -0.78 0.95 -1.62; Ga 0.82 2.20 0.77; Cl 2.40 0.82 -0.56; O -0.47 1.70 2.15; O -2.77 0.61 0.11; O -0.53 2.77 -0.51; O -0.54 -0.98 -2.70; O -2.22 -1.91 -0.10; In -0.79 -2.76 -1.30; O 2.11 -0.55 2.50; O -0.44 -1.09 3.14", "imaginary_wavenumber_cm⁻¹": 162}, "end": {"it_is": "a chloride ion", "its_anions": [{"atom": "Cl", "its_metals_(and_how_many_O_each_has)": "In at 2.39 Å (5 O), In at 2.73 Å (5 O), In at 2.78 Å (5 O)", "Bader_charge_e": -0.63}]}, "end_over_the_start_eV": {"r²SCAN": 1.05, "HSE06": 0.99, "DD-PBE0": 0.98, "HISS": 0.91, "HSE06, relaxed": 0.99}, "barrier_eV": {"r²SCAN": 1.37, "HSE06": 1.37, "DD-PBE0": 1.37, "HISS": 1.44, "HSE06, relaxed": 1.38}, "barrier's_range_across_methods": {"eV": 0.07, "percent_of_their_mean": 5}, "zero-point_change_eV": -0.02, "other_saddles_that_slow_it": [{"over_r²SCAN's_highest_eV": {"r²SCAN": -0.06, "HSE06": 0.04, "DD-PBE0": 0.05, "HISS": 0.11}, "imaginary_wavenumber_cm⁻¹": 170, "zero-point_change_eV": -0.04, "prefactor_THz": {"100 °C": 1400.0, "250 °C": 1300.0, "400 °C": 1300.0}}, {"over_r²SCAN's_highest_eV": {"r²SCAN": -0.14, "HSE06": -0.05, "DD-PBE0": -0.04, "HISS": 0.03}, "imaginary_wavenumber_cm⁻¹": 28, "zero-point_change_eV": -0.03, "prefactor_THz": {"100 °C": 23.0, "250 °C": 22.0, "400 °C": 21.0}}], "rates": {"100 °C": {"prefactor_THz": 31.0, "log10_of_the_rate_per_second": {"r²SCAN": -5.0, "HSE06": -5.2, "DD-PBE0": -5.2, "HISS": -6.6, "HSE06, relaxed": -5.3}, "range_in_decades": 1.6}, "250 °C": {"prefactor_THz": 31.0, "log10_of_the_rate_per_second": {"r²SCAN": 0.3, "HSE06": 0.1, "DD-PBE0": 0.0, "HISS": -1.0, "HSE06, relaxed": 0.0}, "range_in_decades": 1.2}, "400 °C": {"prefactor_THz": 31.0, "log10_of_the_rate_per_second": {"r²SCAN": 3.2, "HSE06": 3.0, "DD-PBE0": 3.0, "HISS": 2.2, "HSE06, relaxed": 2.9}, "range_in_decades": 1.0}}, "notes": ["Its rates count the other saddles given too, while the barrier and the prefactor beside them are those of r²SCAN's highest alone. A height over it is from single points at both saddles, as the search left them, with spin tested only at a narrow gap. Relaxed HSE06 takes HSE06's."]}], "barriers_of_the_other_hops_that_were_found,_in_r²SCAN_at_the_lower_cutoff_eV": [1.74, 2.12, 3.19], "notes": ["While its hops were searched, it settled 0.23 eV under the first search's lowest form, in r²SCAN, and they start from there.", "r²SCAN's search also met a minimum 0.26 eV under the start, with the defect 2.4 Å away and 5 of the atoms moved by over 0.5 Å."]}], "note_on_the_runs": "A run of rough relaxations has up to four, with the time of all and the steps of the longest.", "run_times": ["rough r²SCAN relaxations of a search, in our DFT code, 13 runs (181 atoms): 136 to 2,247 s each on 4 vCPUs (AMD EPYC, AMD EPYC 9755, Intel Xeon).", "rough r²SCAN bands, with their saddles and descents, in our DFT code, 64 runs (181 atoms): 311 to 7,495 s each on 4 vCPUs (AMD EPYC, AMD EPYC 9755, Intel Xeon).", "r²SCAN saddle search and single point, in our DFT code, 2 runs (181 atoms): 393 to 620 s each on 8 vCPUs (AMD EPYC 9755, Intel Xeon).", "single points in HSE06, DD-PBE0, HISS, with the search for lower states, in our DFT code, 4 runs (181 atoms): 41 to 78 s each on one H100.", "HSE06 saddle search and single point, in our DFT code, 2 runs (181 atoms): 32 to 56 s each on one H100.", "r²SCAN relaxation and single point, in our DFT code, 2 runs (181 atoms): 299 to 426 s each on 8 vCPUs (AMD EPYC 9755).", "HSE06 relaxation and single point, in our DFT code, 2 runs (181 atoms): 26 to 43 s each on one H100.", "the whole cell's rough r²SCAN force constants, by finite differences, in our DFT code, 5 runs (181 atoms): 212 to 245 s each on one H100.", "single points in r²SCAN, HSE06, DD-PBE0, HISS, with the search for lower states, in our DFT code, 4 runs (181 atoms): 45 to 62 s each on one H100."]}